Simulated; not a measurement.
{"material": "R-3c LaCuO₃(11-20) on R-3c LaAlO₃(10-14)", "family": "metals on semiconductors and insulators", "design": {"substrate": "LaAlO3", "film": "LaCuO3", "fit": 1}, "method": "One abrupt interface between two stoichiometric slabs in vacuum, at 0 K, with the film strained to the substrate. Each crystal was relaxed beforehand in r²SCAN+rVV10 in VASP. The learned potential PET-MAD ranked its faces and endings, and with D3 chose the arrangement, and but for a ferromagnet set the film's thinning and inner displacements and each slab's far face, which DFT holds as they are. r²SCAN+rVV10 in our DFT code (PAW, 480 eV, dipole correction) relaxed up to 6 Å on each side of the interface, and the same atoms of each slab alone, for up to three pairs of endings. The values are those of the pair with the highest work of separation less what its two cuts cost in the potential. Band edges are those of the unstrained bulk crystals in HSE06, plus any spin–orbit shift from r²SCAN in VASP, lined up by the atoms' potentials in each slab's middle, and followed to the interface along any field there.", "check_against_measurements": {"summary": "The barriers were compared with published measurements on 249 pairs, whatever face was measured and with a pair's two barriers related by its measured gap, and were 0.45 eV off for electrons and 0.53 for holes (root mean square), with the largest misses on wide gaps. Their differences between two substrates under one metal beat predicting none, though for electrons only narrowly without the gaps of over 5 eV, but those between two metals on one substrate didn't: they were 0.44 eV off against 0.38, though 70% of those measured at 0.2 eV or more had the right sign. The works were compared with those of 62 pairs, mostly from liquid drops on ceramics or glass and then raised by 28% (the median by which the solid metals' calculated surface energies exceed their liquids' measured surface tensions), and were 0.76 J/m² too high on average, most of all on nitrides, SiC and diamond, and their differences were worse than predicting none (1.04 against 0.54 J/m²). The dipole is unchecked. Where two metals' barriers were calculated to differ by 0.65 eV or more, the measured difference was typically a third of that, so a ranking of metals is the calculation's, and may not hold in real contacts. The 25 electron barriers that were calculated at 0.6 eV or less, with 1.5 eV or more for holes, were 0.5 eV too low on average. About a fifth of the library was added after this comparison: most of its magnets, ordered alloys and semimetals, every crystal of over 24 atoms, and those with Pr, Nd or a noble gas. Eleven electron barriers with those metals, seven of them Cr's, were then 0.77 eV off, or 0.43 without Cr on BN, which was 2.2 eV too low. Three more were stopped unfinished.", "properties": {"electron barrier": {"bar": "missed, with an error in a change of substrate of 0.63 eV, against a bar of 0.40 and 1.31 for predicting no change", "least_change_taken_as_resolved": "0.65 eV"}, "hole barrier": {"bar": "missed, with an error in a change of substrate of 0.80 eV, against a bar of 0.40 and 1.71 for predicting no change", "least_change_taken_as_resolved": "0.8 eV"}}, "failed": {"a barrier's change between two metals on one substrate": "an error of 0.44 eV, against a bar of 0.40 and 0.38 for predicting no change", "work of separation": "an error in a change of 1.04 J/m², against a bar of 0.45 and 0.54 for predicting no change"}}, "warnings": ["Nothing tests whether the two crystals would react, or whether this interface could be grown. Other faces, endings or oxygen contents can give very different values."], "caution": "Some of these results are doubtful; see the notes after them.", "substrate": {"formula": "LaAlO3", "space_group": "R-3c", "lattice_lengths_A": [5.35, 5.35, 13.066], "face": "(10-14)", "cells_in_the_ending": 1, "outer_planes_before_relaxing": "O₂, La₂Al₂O₂ at 1.4 Å, O₄ at 2.7 Å", "hse06_gap_eV": 5.24, "spin_orbit_coupling_included": true, "bare_ionisation_energy_eV": 7.46, "bare_electron_affinity_eV": 2.21}, "film": {"formula": "LaCuO3", "space_group": "R-3c", "lattice_lengths_A": [5.47, 5.47, 13.144], "face": "(11-20)", "cells_in_the_ending": 1, "outer_planes_before_relaxing": "O₂, La₂Cu₂O at 1.4 Å, O at 1.8 Å, O₄ at 2.9 Å", "bare_work_function_eV": 6.15}, "fit": "1 cell of LaCuO₃(11-20) on 1 of LaAlO₃(10-14), with [1-10-1] along [1-210], in 40.4 Å² and 120 atoms; the film is strained by −0.3% and −2.3% in the plane and +1.4% along its normal", "values": {"electron_barrier_eV": 3.5, "hole_barrier_eV": 1.74, "work_of_separation_J_per_m2": 3.21, "shortest_distance_across_A": 1.89, "interface_dipole_eV": 0.43}, "standard_errors": {"work_of_separation_J_per_m2": 0.09, "electron_barrier_eV": 0.01, "hole_barrier_eV": 0.01, "interface_dipole_eV": 0.1}, "definitions": {"electron_barrier_eV": "The substrate's conduction edge less the Fermi level.", "hole_barrier_eV": "The Fermi level less the substrate's valence edge.", "work_of_separation_J_per_m2": "The energy to part the interface into two relaxed slabs, with the film still strained.", "shortest_distance_across_A": "The shortest distance between an atom of the substrate and one of the film.", "interface_dipole_eV": "How far joining raises the film's levels against the substrate's, from where a common vacuum level puts them.", "standard_errors": "Rough allowances for tied endings, a field in a slab or charge in r²SCAN's bands. They aren't statistical, and leave out the method's own error."}, "search": ["the learned potential PET-MAD, with D3's dispersion, relaxed 96 placings of 6 pairs of endings, and has a work of separation of 3.56 J/m² for this one", "LaAlO₃ ends, before relaxing and in one cell of its face, in O₂, La₂Al₂O₂ at 1.4 Å, O₄ at 2.7 Å", "LaCuO₃ ends, before relaxing and in one cell of its face, in O₂, La₂Cu₂O at 1.4 Å, O at 1.8 Å, O₄ at 2.9 Å"], "other_endings": ["in the same DFT with LaAlO₃ ending in another arrangement of the same planes, which ranks 0.01 J/m² behind: electron barrier 3.50 eV, hole barrier 1.75 eV, dipole +0.23 eV and work of separation 3.15 J/m²", "in the same DFT with LaAlO₃ ending in O₂, La₂Al₂O₂ at 1.3 Å, O₄ at 2.6 Å, which ranks 0.02 J/m² behind: electron barrier 3.52 eV, hole barrier 1.73 eV, dipole +0.33 eV and work of separation 3.02 J/m²", "another pair of endings ties with the first, in this ranking or in the potential's alone, so its values could have come first"], "bonding": "shortest distance across 1.89 Å (O–Al, the film's atom first); contacts within 1.17 times their covalent radii and 0.7 Å of both atoms' shortest: O–Al 4.9 per nm² at 1.89–1.90 Å, Cu–O 4.9 per nm² at 1.96 Å, La–O 9.9 per nm² at 2.47–2.86 Å, O–La 7.4 per nm² at 2.49–2.89 Å", "structure": {"cell_A": [[5.35, 0.0, 0.0], [0.0, 7.558, 0.0], [0.0, 0.0, 46.08]], "symbols": "O O La La Al Al O O O O O O La La Al Al O O O O O O La La Al Al O O O O O O La La Al Al O O O O O O La La Al Al O O O O O O La La Al Al O O O O O O La La Al Al O O O O O O O La La Cu Cu O O O O O O La La Cu Cu O O O O O O La La Cu Cu O O O O O O La La Cu Cu O O O O O O La La Cu Cu O O O", "substrate_atoms": 70, "positions_from_the_learned_potential_A": [[4.33, 3.74, 7.14], [4.32, 7.54, 7.18], [5.27, 5.64, 8.1], [5.29, 1.87, 8.14], [2.84, 3.74, 8.23], [2.82, 7.55, 8.25], [2.6, 5.64, 8.11], [2.48, 1.87, 8.05], [1.25, 7.49, 9.33], [3.93, 3.67, 9.66], [1.31, 3.79, 9.4], [3.87, 0.05, 9.72], [2.65, 1.88, 10.89], [2.65, 5.63, 10.84], [0.01, 7.54, 10.84], [5.34, 3.75, 10.85], [0.13, 1.86, 10.86], [5.26, 5.65, 10.83], [4.01, 3.67, 12.2], [1.43, 7.44, 12.09], [4.12, 0.06, 12.31], [1.33, 3.85, 12.19], [5.35, 5.65, 13.52], [5.35, 1.87, 13.52], [2.67, 3.76, 13.52], [2.67, 7.54, 13.52], [2.83, 5.65, 13.52], [2.52, 1.87, 13.52], [1.26, 7.43, 14.78], [4.09, 3.65, 14.78], [1.41, 3.87, 14.93], [3.94, 0.09, 14.93], [2.67, 1.88, 16.19], [2.67, 5.65, 16.19], [5.35, 7.54, 16.19], [5.35, 3.76, 16.19], [0.15, 1.88, 16.19], [5.2, 5.65, 16.19], [3.94, 3.66, 17.45], [1.41, 7.44, 17.45], [4.09, 0.1, 17.6], [1.26, 3.87, 17.6], [5.35, 5.66, 18.86], [5.35, 1.88, 18.86], [2.67, 3.77, 18.86], [2.67, 7.55, 18.86], [2.83, 5.66, 18.86], [2.52, 1.88, 18.86], [1.25, 7.48, 20.08], [4.1, 3.66, 20.08], [1.41, 3.84, 20.25], [3.94, 0.11, 20.24], [2.67, 1.89, 21.53], [2.67, 5.67, 21.54], [5.35, 7.55, 21.51], [5.35, 3.79, 21.52], [0.11, 1.89, 21.55], [5.23, 5.67, 21.42], [3.92, 3.78, 22.73], [1.42, 7.42, 22.74], [4.09, 7.56, 22.91], [1.24, 3.91, 22.91], [5.34, 5.68, 24.22], [5.34, 1.89, 24.24], [2.66, 3.77, 24.15], [2.67, 0.01, 24.15], [2.74, 5.67, 24.25], [2.58, 1.89, 24.0], [4.06, 3.62, 25.39], [3.86, 0.17, 25.57], [1.64, 3.84, 38.94], [1.64, 7.51, 38.93], [5.14, 1.89, 38.25], [2.54, 1.9, 37.94], [2.56, 5.68, 37.88], [0.05, 3.75, 37.95], [0.03, 0.03, 37.96], [5.23, 5.67, 37.73], [3.95, 0.16, 36.74], [1.28, 3.58, 36.34], [3.99, 3.62, 36.68], [1.24, 0.18, 36.3], [2.64, 5.66, 35.43], [5.32, 5.67, 35.2], [5.28, 1.89, 35.16], [2.67, 7.56, 35.13], [2.65, 3.78, 35.12], [2.73, 1.89, 34.85], [1.27, 3.99, 33.75], [4.06, 7.33, 33.87], [1.38, 7.36, 33.69], [3.91, 4.0, 33.7], [5.32, 1.9, 32.69], [2.64, 1.9, 32.39], [2.64, 5.68, 32.38], [5.32, 3.79, 32.39], [5.32, 0.01, 32.38], [5.32, 5.68, 32.08], [3.92, 0.22, 31.09], [1.36, 3.6, 31.06], [4.05, 3.58, 30.95], [1.23, 0.2, 30.93], [2.67, 5.68, 29.88], [5.32, 5.68, 29.66], [5.32, 1.9, 29.63], [2.65, 0.02, 29.64], [2.65, 3.79, 29.63], [2.63, 1.9, 29.34], [1.25, 3.97, 28.32], [4.06, 7.43, 28.33], [1.38, 7.39, 28.17], [3.93, 3.92, 28.17], [0.03, 1.9, 27.08], [2.65, 1.9, 26.92], [2.65, 5.68, 26.9], [5.33, 3.8, 26.89], [5.33, 7.56, 26.89], [5.28, 5.68, 26.67], [1.45, 3.71, 25.57], [1.26, 0.06, 25.38]], "relaxed_positions_A": [[4.33, 3.74, 7.14], [4.32, 7.54, 7.18], [5.27, 5.64, 8.1], [5.29, 1.87, 8.14], [2.84, 3.74, 8.23], [2.82, 7.55, 8.25], [2.6, 5.64, 8.11], [2.48, 1.87, 8.05], [1.25, 7.49, 9.33], [3.93, 3.67, 9.66], [1.31, 3.79, 9.4], [3.87, 0.05, 9.72], [2.65, 1.88, 10.89], [2.65, 5.63, 10.84], [0.01, 7.54, 10.84], [5.34, 3.75, 10.85], [0.13, 1.86, 10.86], [5.26, 5.65, 10.83], [4.01, 3.67, 12.2], [1.43, 7.44, 12.09], [4.12, 0.06, 12.31], [1.33, 3.85, 12.19], [5.35, 5.65, 13.52], [5.35, 1.87, 13.52], [2.67, 3.76, 13.52], [2.67, 7.54, 13.52], [2.83, 5.65, 13.52], [2.52, 1.87, 13.52], [1.26, 7.43, 14.78], [4.09, 3.65, 14.78], [1.41, 3.87, 14.93], [3.94, 0.09, 14.93], [2.67, 1.88, 16.19], [2.67, 5.65, 16.19], [5.35, 7.54, 16.19], [5.35, 3.76, 16.19], [0.15, 1.88, 16.19], [5.2, 5.65, 16.19], [3.94, 3.66, 17.45], [1.41, 7.44, 17.45], [4.09, 0.1, 17.6], [1.26, 3.87, 17.6], [5.35, 5.66, 18.86], [5.35, 1.88, 18.86], [2.67, 3.77, 18.86], [2.67, 7.55, 18.86], [2.83, 5.66, 18.86], [2.52, 1.88, 18.86], [1.26, 7.48, 20.12], [4.09, 3.66, 20.12], [1.42, 3.85, 20.28], [3.93, 0.11, 20.28], [2.67, 1.89, 21.52], [2.68, 5.67, 21.52], [5.35, 7.55, 21.54], [5.34, 3.79, 21.54], [0.11, 1.89, 21.6], [5.22, 5.67, 21.46], [3.92, 3.78, 22.79], [1.41, 7.41, 22.79], [4.1, 7.57, 22.96], [1.24, 3.92, 22.96], [5.34, 5.68, 24.23], [5.34, 1.89, 24.24], [2.66, 3.78, 24.18], [2.67, 0.01, 24.18], [2.76, 5.67, 24.32], [2.57, 1.89, 24.06], [4.05, 3.61, 25.45], [3.86, 0.19, 25.63], [1.64, 3.84, 39.0], [1.64, 7.52, 38.98], [5.13, 1.9, 38.31], [2.53, 1.9, 38.0], [2.56, 5.68, 37.94], [0.04, 3.76, 38.0], [0.03, 0.04, 38.01], [5.23, 5.67, 37.78], [3.94, 0.17, 36.79], [1.28, 3.59, 36.4], [3.99, 3.62, 36.73], [1.24, 0.18, 36.35], [2.63, 5.67, 35.48], [5.32, 5.67, 35.25], [5.28, 1.89, 35.22], [2.67, 7.56, 35.19], [2.65, 3.79, 35.17], [2.73, 1.9, 34.91], [1.27, 4.0, 33.81], [4.06, 7.33, 33.93], [1.38, 7.37, 33.75], [3.91, 4.01, 33.75], [5.32, 1.91, 32.75], [2.64, 1.91, 32.45], [2.64, 5.68, 32.43], [5.32, 3.8, 32.44], [5.32, 0.02, 32.44], [5.32, 5.69, 32.13], [3.91, 0.23, 31.13], [1.34, 3.61, 31.12], [4.03, 3.58, 31.01], [1.23, 0.2, 31.01], [2.68, 5.68, 29.95], [5.32, 5.69, 29.68], [5.31, 1.91, 29.65], [2.64, 0.02, 29.68], [2.64, 3.79, 29.68], [2.6, 1.9, 29.4], [1.24, 3.99, 28.37], [4.07, 7.44, 28.37], [1.37, 7.37, 28.23], [3.93, 3.92, 28.22], [0.05, 1.9, 27.13], [2.65, 1.91, 26.92], [2.66, 5.68, 26.9], [5.33, 3.8, 26.92], [5.33, 7.56, 26.93], [5.26, 5.68, 26.72], [1.45, 3.73, 25.64], [1.26, 0.06, 25.45]], "largest_force_eV_per_A": 0.015}, "notes_on_the_results": {"known_limit": "An outer plane is only partly filled on LaAlO₃(10-14) (which keeps O₂ of a plane of O₄). Such a face's bare levels may be far from a real surface's, and so may the line-up where the crystals hardly bond. Against measurements of liquid metals on crystals with a gap, this method's works of separation did worse than predicting no change. They are those of ideal, clean faces, and can be many times the measured ones, above all on diamond, SiC and nitrides. Where a line on other endings gives only their values, their warnings weren't printed. Such an ending may have a field, charge in its bands, next to no gap or rearranged atoms, as about half of those in a test of junctions did."}, "run_times": ["structure search with the learned potential PET-MAD and D3 (120 atoms): 642 s on 16 vCPUs (AMD EPYC).", "r²SCAN+rVV10 potentials and edges of a bulk crystal in our DFT code (10 atoms): 9 s on 16 vCPUs (Intel Xeon).", "HSE06 band edges of a bulk crystal in our DFT code (10 atoms): 6 s on 16 vCPUs (AMD EPYC).", "r²SCAN+rVV10 relaxation of a slab in our DFT code, 7 runs (50 to 120 atoms): 34 to 360 s each on 16 vCPUs (AMD EPYC, Intel Xeon).", "r²SCAN+rVV10 single point of a slab in our DFT code, 7 runs (50 to 120 atoms): 45 to 288 s each on 16 vCPUs (AMD EPYC, Intel Xeon)."]}